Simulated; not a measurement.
{"formula": "Y3Pt2Si2", "space_group": "Cmcm", "property": "Bader charges", "method": {"name": "r²SCAN, with Bader's analysis of the density", "program": "our DFT code", "known_error": "In our tests on over 100 crystals, our DFT code's and VASP's mean charges of an element differed by 0.01 e in the median, and by about 0.3 e at most, in perchlorates, where our DFT code's match a calculation with all the electrons."}, "notes": ["Sites are numbered by element in the order of the structure's list, and are given only where an element's atoms differ by 0.05 e or more.", "A Bader charge is not an oxidation state: in a salt it's usually smaller, and in an alloy it also counts how the atoms share the space.", "Our own script averages the atoms' charges, and gives any maximum of the density on a bond between two like atoms of a non-metal or metalloid to those atoms.", "Electrons between the atoms, as in an electride, count as an atom's unless the density has a maximum there.", "The values leave out spin–orbit coupling."], "values": {"mean_charges_e": {"Y": 1.67, "Pt": -2.07, "Si": -0.44}, "charges_of_unlike_sites_e": {"Pt1": -1.96, "Pt2": -2.17}, "mean_basin_volumes_Å3": {"Y": 15.8, "Pt": 28.8, "Si": 19.2}}, "structure": {"cell": {"a": 4.003, "b": 10.499, "c": 13.633}, "sites": [["Y", "4c", 0, 0.0052, 0.25], ["Y", "8f", 0, 0.2865, 0.603], ["Pt", "4a", 0, 0, 0], ["Pt", "4c", 0, 0.2933, 0.25], ["Si", "8f", 0, 0.4293, 0.09]], "relaxed_in": "r²SCAN", "starting_structure": "a guess, made by putting other elements into another crystal's structure, and relaxing or resizing it with learned potentials"}, "ground_state": {"method": "r²SCAN", "program": "our DFT code", "energy_above_hull_meV_per_atom": 7, "magnetic_order": "none"}, "run_times": {"this_property": ["Our DFT code, r²SCAN single point with Bader charges (14 atoms, 300 k-points): 16 s on 16 vCPUs (AMD EPYC)."]}}